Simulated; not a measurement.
{"formula": "SrTa2F11", "space_group": "Ibam", "property": "Bader charges", "method": {"name": "r²SCAN, with Bader's analysis of the density", "program": "our DFT code", "known_error": "In our tests on over 100 crystals, our DFT code's and VASP's mean charges of an element differed by 0.01 e in the median, and by about 0.3 e at most, in perchlorates, where our DFT code's match a calculation with all the electrons."}, "notes": ["A Bader charge is not an oxidation state: in a salt it's usually smaller, and in an alloy it also counts how the atoms share the space.", "Our own script averages the atoms' charges, and gives any maximum of the density on a bond between two like atoms of a non-metal or metalloid to those atoms.", "Electrons between the atoms, as in an electride, count as an atom's unless the density has a maximum there.", "The values leave out spin–orbit coupling.", "The remaining notes are on the crystal's structure and ground state.", "Without a U, r²SCAN can turn an insulating oxide or halide with moments into a metal.", "r²SCAN can give a metal moments that are too large, or that the real one lacks, and can choose the wrong order."], "caution": "The crystal's structure or ground state is in some doubt; see the notes after the results.", "structure": {"cell": {"a": 7.664, "b": 9.99, "c": 11.226}, "sites": [["Sr", "4a", 0, 0, 0.25], ["Ta", "8j", 0.1314, 0.3202, 0], ["F", "4d", 0.5, 0, 0], ["F", "8j", 0.1358, 0.7169, 0], ["F", "16k", 0.0965, 0.1922, 0.128], ["F", "16k", 0.2445, 0.076, 0.3803]], "relaxed_in": "r²SCAN", "starting_structure": "a guess, made by putting other elements into a known structure and scaling its cell"}, "values": {"mean_charges_e": {"Sr": 1.78, "Ta": 3.09, "F": -0.72}, "mean_basin_volumes_Å3": {"Sr": 16.2, "Ta": 9.6, "F": 14.8}}, "ground_state": {"method": "r²SCAN", "program": "our DFT code", "energy_above_hull_meV_per_atom": 59, "magnetic_order": "ferromagnetic", "kind_of_order_is_decided_in_this_method": false}, "notes_on_the_results": {"notes": ["The basins leave out 8% of the cell, where the density is under 0.001 electrons per bohr³.", "The remaining notes are on the crystal's structure and ground state.", "The magnetic order is undecided, since the lowest states are too close to rank with confidence."]}, "run_times": {"this_property": ["Our DFT code, r²SCAN single point with Bader charges (28 atoms, 256 k-points, spin-polarised): 70 s on 16 vCPUs (AMD EPYC)."]}}